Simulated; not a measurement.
{"reaction": "Ta((CH3)3CN)(N(CH3)2)3 + HCl → Ta((CH3)3CNH)(N(CH3)2)3Cl", "what": "Addition in the gas: the H–Cl bond of HCl adds across Ta=(CH3)3CN, with Cl going to Ta.", "abbreviations": {"(CH3)3CN": "tert-butylimido, bound by N"}, "about": "One reaction of two uncharged molecules in the gas. The first is a precursor for atomic layer or chemical vapour deposition, a fragment of one or the product of its earlier exchanges, and the other a co-reactant, etchant, by-product or radical that it may meet. Such reactions run where doses overlap, and are only analogues of those on a surface. The reaction was listed by rule, so the same pair may react faster in another way, and its molecules may never have been made. Each is taken as a monomer, though some, such as BH3 and many of Al's, dimerise. Formulas show which atoms are joined, and no multiple bonds.", "method": {"program": "PySCF 2.15.1, in Gaussian basis sets with density fitting. Elements beyond Kr have scalar-relativistic core potentials, and lighter ones no relativity.", "search": "The learned potential OrbMol-v2 searched each molecule's shapes, conformers and spins. It sought the path from random guesses with the bonds half made, and by drawing the free molecules together, and followed each saddle down on both sides. Isomers of one complex are taken to interconvert freely.", "structures": "The lowest few forms of each molecule and the lowest path's saddles were relaxed in ωB97X-D3(BJ), in def2-TZVP with def2-SVP on C and H. So were that path's intermediates, and the reactants' complex and the deepest one where the potential binds them by over 34 kJ/mol, in one whole spin. That functional also gave the harmonic vibrations (by finite differences), the dipoles, the Mayer bond orders and the Hirshfeld charges, whose free atoms are spherical, spin-restricted Hartree–Fock ones.", "energies": "Single points on those structures in def2-TZVPD, with no counterpoise correction. ωB97M-V is the main method, and each molecule has the spin that is lowest in it. Open shells are unrestricted, and so is a singlet saddle, pair's complex or molecule with a partly filled d shell, where ωB97X-D3(BJ) finds that lower. Those states were tested for stability only in that functional, from which the others start. The d⁰ molecules of Cr, Ru and Os were tested too, unless a doubt says otherwise, but are taken as open shells only where all four functionals prefer that by 8 kJ/mol or more, since exact exchange favours it. Other singlet molecules are restricted and untested. r²SCAN has no exact exchange, and usually puts barriers too low. Spin–orbit coupling is left out, but for the levels of free O, OH and halogen atoms, which are from separate first-order PBE0 runs in our DFT code.", "thermal_terms": "Ideal gases at 1 bar, of rigid rotors with unscaled harmonic vibrations, each in one conformer. The entropy of modes under about 100 cm⁻¹ is damped by Grimme's formula. All the methods share these terms.", "rates": "Transition-state theory from the free reactants over each saddle, with Eckart's tunnelling. That is in series with their meeting, as hard spheres 5 Å across, and with the products' parting, by detailed balance with such a meeting (or for a single product, with its falling apart at kT/h). They're forward rates, in the limit of high pressure, with any complex in a steady state. An error of 10 kJ/mol changes one eightfold at 300 °C. The shared entropies' error can be tenfold too, and isn't in the spread."}, "known_errors": ["Against measurements on small molecules, ωB97M-V missed three of our five marks. Its reaction enthalpies are off by 7 kJ/mol on average (8%) in 27 cases with no transition metal, which passed, and by 20 (24%) in 14 with one, which missed. Its 16 rates of abstraction are off threefold on average, which passed. Its 12 other rates are off twentyfold, and their changes between like cases by 106%, which missed. The worst are its only two of transition metals: Ti(NMe2)4 with NH3 is ten million times too slow, for no known reason, and Fe(CO)4 with H2, which changes spin, 20,000 times too fast. Its 20 activation energies are off by 7 kJ/mol (42%), which missed. In that order CCSD(T), which lacks that Ti case, is off by 6%, 16%, elevenfold, eightfold and 21%. Four more cases have no calculated rate. Nearly all the rates are of silanes and germanes, and none is of Mo, W, Ru, Rh or Ir, nor of an exchange between centres, a silylation, an addition to an oxo or a transfer of O.", "In 47 random cases with a rate, most of them small, a separate search from other random starts gave one over ten times higher in 1 (2%), by 300,000 times, and over ten times lower in 2.", "DFT refines only the potential's lowest saddle for a stage, unless that fails. "], "molecules": {"Ta((CH3)3CN)(N(CH3)2)3": {"spin": "singlet", "charges_e": ["Ta +0.67"], "dipole_D": 1.52, "symmetry_number": 3}, "HCl": {"spin": "singlet", "reacting_bonds": ["H–Cl 1.28 Å, order 0.99"], "dipole_D": 1.26, "symmetry_number": 1}, "Ta((CH3)3CNH)(N(CH3)2)3Cl": {"spin": "singlet", "reacting_bonds": ["Ta–Cl 2.48 Å, order 0.87", "H–N 1.01 Å, order 0.91"], "charges_e": ["Ta +0.70"], "dipole_D": 4.12, "symmetry_number": 1}}, "the_parted_bond_in_the_product": "H–Cl 2.53 Å, order 0.00", "reaction_enthalpy_at_298_K_kJ_mol": {"ωB97M-V": -149.4, "PW6B95-D3(BJ)": -145.2, "PBE0-D3(BJ)": -146.3, "r²SCAN-D4": -151.6, "range": "6.4 kJ/mol, 4% of their mean size", "signs": "agree"}, "of_which_zero_point_kJ_mol": 20.3, "reaction_entropy_at_298_K_J_mol_K": -152.3, "ωB97M-V_reaction_free_energy_at_1_bar_kJ_mol": {"100 °C": -92.8, "200 °C": -78.0, "300 °C": -63.3, "400 °C": -48.7}, "paths": [{"whole_spin": "singlet", "tries": 200, "path": "The lowest that one search found. A lower one may exist.", "another_search": "Those tries were in two searches, of which the other gave a path that DFT didn't confirm whole.", "stages": [{"no_barrier": "On the potential the free reactants can fall together into the product with no barrier. ωB97X-D3(BJ) single points at 20 places on that approach, from +10 to -173 kJ/mol over those molecules in their lowest spins, show none over 4 kJ/mol, though one between two of them wouldn't show, and that functional and basis tend to bind more than ωB97M-V does."}], "lowest_complexes_found": [{"what": "the reactants' complex", "enthalpy_over_the_free_reactants_at_298_K_kJ_mol": {"ωB97M-V": -35.0, "PW6B95-D3(BJ)": -34.6, "PBE0-D3(BJ)": -46.9, "r²SCAN-D4": -51.9, "range": "17.3 kJ/mol, 41% of their mean size", "signs": "agree"}, "entropy_at_298_K_J_mol_K": -119.2, "parting": ["H–Cl 1.43 Å, order 0.70"], "forming": ["Ta–Cl 3.66 Å, order 0.13", "H–N 1.51 Å, order 0.20"], "charge_on_the_first_reactants_atoms_e": 0.18}]}], "rates": {"no_saddle": "The methods enter only by the reaction's free energy, so their agreement says nothing of the rate's error.", "°C": [100, 200, 300, 400], "log10_rate_constant_cm3_per_molecule_and_s": {"hard spheres": [-9.4, -9.4, -9.3, -9.3]}, "ωB97M-V_log10_chance_per_collision": [0.0, 0.0, 0.0, 0.0], "ωB97M-V_limited_at_300_°C_by": "the reactants' meeting, so this is only a ceiling, and the need to line up can make the real rate far lower"}, "doubts": ["A single product has to lose its energy in collisions, so at a reactor's low pressure the rate can be far lower, or the product may fall apart in another way."], "run_times": ["search over shapes, conformers and spins, with the learned potential OrbMol-v2, 2 runs (42 to 44 atoms): 234 to 291 s each on 16 vCPUs (AMD EPYC).", "ωB97X-D3(BJ) relaxations and vibrations, and single points in four functionals, in PySCF, 2 runs (42 to 44 atoms): 6,239 to 9,069 s each on 32 vCPUs (AMD EPYC).", "search over shapes, conformers and spins, with the learned potential OrbMol-v2 (2 atoms): 10 s on 4 vCPUs (AMD EPYC).", "ωB97X-D3(BJ) relaxations and vibrations, and single points in four functionals, in PySCF (2 atoms): 8 s on 4 vCPUs (AMD EPYC).", "search for a reaction's path, with the learned potential OrbMol-v2 (44 atoms): 3,014 s on 16 vCPUs (AMD EPYC).", "ωB97X-D3(BJ) saddle search and vibrations, and single points in four functionals, in PySCF (44 atoms): 34,236 s on 32 vCPUs (AMD EPYC).", "ωB97X-D3(BJ) relaxation of a complex, its vibrations, and single points in four functionals, in PySCF, 2 runs (44 atoms): 7,959 to 9,820 s each on 32 vCPUs (AMD EPYC).", "search for a reaction's path, with the learned potential OrbMol-v2 (44 atoms): 1,749 s on 32 vCPUs (AMD EPYC).", "ωB97X-D3(BJ) single points along a path, in PySCF (44 atoms): 1,375 s on 32 vCPUs (AMD EPYC)."]}